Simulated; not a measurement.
{"title": "Diffusion of Br through Co, as an interstitial", "series": ["Br in elemental metals, between the sites", "Light impurities in Co, between the sites"], "method": "Plane-wave PAW DFT in VASP 6.6.1, in a neutral periodic cell of the ideal crystal, of fixed size, with no spin–orbit coupling. The crystal is treated as wholly ferromagnetic, even above its Curie point, and RPBE leads since r²SCAN overstates such metals' magnetism. No other magnetic order was tried. The learned potentials PET-OMat-S 1.0 and PET-MAD-S 1.6 proposed structures and shaped the optimiser's steps, and give none of the values. RPBE relaxed them with quicker settings: a coarse 3×3×2 k-mesh, a smearing of 0.2 eV, a cutoff of 400 eV, and softer PAW datasets, some with fewer semicore shells. Those also gave the guest's force constants, by central differences with the host held still. Its final energies are single points at 500 eV, with the recommended or harder datasets, on a 6×6×5 mesh in the coarse mesh's density (Harris's energy), extrapolated from a smearing of 0.1 eV to none. For those each structure was given any symmetry that it had within 0.1 Å, and stretched to those datasets' lattice, which was relaxed at 800 eV. r²SCAN and PBEsol gave single points at those structures on the coarse mesh, stretched to each one's own lattice, and take RPBE's correction for the mesh and its force constants. Each relaxed its own gases and elements.", "search": "Between them the potentials found 11 forms and tried 99 paths. RPBE's runs on those that could matter numbered 61 for single points, 8 for relaxations and 12 for searches for saddles. Each new saddle that converged was followed down to its ends. Twenty random cases were searched again, harder and from another seed but with the same potentials. They gave no path that was over 0.02 eV (1%) lower. The guest may push out a host atom that stays near, but the crystal has no other defect. In a real film, grain boundaries are often much faster than the lattice.", "definitions": "A migration barrier is the highest saddle of the lowest path found on which the guest can travel without end in those directions, over its lowest form. Directions are on the conventional cell's three axes. The diffusivity is a lone interstitial's, from harmonic transition-state theory for each hop found, summed over the crystal's network of them. It counts only the guest's own vibrations, and leaves out the host's, tunnelling, recrossing, expansion, melting and changes of phase. The theory fails where a barrier is under a few kT, and an error of 0.1 eV is 0.75 decades at 400 °C. The activation energy and D₀ are those of the tangent to ln D against 1/kT. The permeability is the interstitials' steady flux times a film's thickness, with 1 bar of each named gas on one side and no guest on the other. It assumes a dilute solution, surfaces in equilibrium with the gases, and that no compound of the guest forms, so under a reactive gas it's only a coefficient, to be scaled down to the guest's real activity. A relaxation volume is the defect's swelling of the crystal at a fixed shape: the rise in the cell's pressure times its volume, over the bulk modulus for an even scaling of the perfect crystal. A free crystal's can differ much where the crystal is anisotropic or its atoms shift under pressure, and a small one even in sign. The strain energy is roughly what the even swelling would release, and hasn't been taken off.", "known_errors": "We found no sound measurement for this sort of guest and host, so these values are unchecked. In tests, a still finer mesh moved barriers by up to 0.04 eV (3%) in eight cases, harder datasets at 600 eV by up to 0.01 eV (1%) in six, and a self-consistent density by as much in five. The fine mesh's own correction can be 0.2 eV (about 10%), so the path that the coarse one chose may not be quite the lowest. The cell's size wasn't tested. Relaxation volumes come from the coarse mesh, and were up to 12% off for five interstitials, and probably about 20% for copper's vacancy, though one doubtful test gave 50%. A hop that seemed to lie well under the highest had only one single point, which can miss its top.", "doubts": ["Some of these results are doubtful; see the notes after them."], "host": {"name": "Co", "structure": "hexagonal close-packed", "space_group": "P6_3/mmc (194)", "RPBE lattice constants, Å": [2.516, 2.516, 4.067], "RPBE bulk modulus, under a uniform stretch with no relaxation, GPa": 189, "supercell": "96 sites, about 10 Å or more from their images", "moment, μB per atom": {"RPBE": 1.67, "r²SCAN": 1.8, "PBEsol": 1.56}}, "traps": "In RPBE, a vacancy binds this guest by 5.40 eV. With vacancies in equilibrium, RPBE has only about 10^-27 of the guests as interstitials at 400 °C. So a measured diffusivity would be that much lower, unless the guest moves faster with vacancies, which wasn't calculated. Such traps lower the effective diffusivity, but not the steady permeation by interstitials.", "values": {"migration barrier within the (0 0 1) plane, eV": {"static": {"RPBE": 0.12, "r²SCAN": 0.18, "PBEsol": 0.14}, "with zero-point energies": {"RPBE": 0.1, "r²SCAN": 0.18, "PBEsol": 0.13}}, "migration barrier in all three dimensions, eV": {"static": {"RPBE": 0.56, "r²SCAN": 0.5, "PBEsol": 0.82}, "with zero-point energies": {"RPBE": 0.52, "r²SCAN": 0.48, "PBEsol": 0.79}}, "agreement": "RPBE, r²SCAN and PBEsol put the lowest static barrier from 0.12 to 0.18 eV, a spread of 50% of RPBE's value.", "diffusivity in the fastest direction": {"direction, in RPBE at 400 °C": "within the (0 0 1) plane", "log₁₀ D, with D in m²/s": {"100 °C": {"RPBE": -8.7, "r²SCAN": -10.2, "PBEsol": -8.9}, "400 °C": {"RPBE": -8.3, "r²SCAN": -9.1, "PBEsol": -8.3}, "800 °C": {"RPBE": -8.1, "r²SCAN": -8.7, "PBEsol": -8.1}}, "activation energy at 400 °C, eV": {"RPBE": 0.06, "r²SCAN": 0.16, "PBEsol": 0.08}, "log₁₀ D₀ at 400 °C, with D₀ in m²/s": {"RPBE": -7.8, "r²SCAN": -7.9, "PBEsol": -7.7}}, "diffusivity in the slowest direction": {"direction, in RPBE at 400 °C": "along [0 0 1]", "log₁₀ D, with D in m²/s": {"100 °C": {"RPBE": -13.8, "r²SCAN": -13.3, "PBEsol": -17.3}, "400 °C": {"RPBE": -10.6, "r²SCAN": -10.4, "PBEsol": -12.5}, "800 °C": {"RPBE": -9.3, "r²SCAN": -9.3, "PBEsol": -10.3}}, "activation energy at 400 °C, eV": {"RPBE": 0.51, "r²SCAN": 0.44, "PBEsol": 0.79}, "log₁₀ D₀ at 400 °C, with D₀ in m²/s": {"RPBE": -6.8, "r²SCAN": -7.1, "PBEsol": -6.5}}, "log₁₀ of the permeability in the fastest direction, in atoms m⁻¹ s⁻¹": {"under Br₂": {"100 °C": {"RPBE": -75.8, "r²SCAN": -76.1, "PBEsol": -75.4}, "400 °C": {"RPBE": -34.2, "r²SCAN": -34.4, "PBEsol": -34.0}, "800 °C": {"RPBE": -14.9, "r²SCAN": -15.1, "PBEsol": -14.8}}, "under HBr and H₂": {"100 °C": {"RPBE": -82.6, "r²SCAN": -83.8, "PBEsol": -82.9}, "400 °C": {"RPBE": -38.2, "r²SCAN": -38.9, "PBEsol": -38.4}, "800 °C": {"RPBE": -17.6, "r²SCAN": -18.0, "PBEsol": -17.7}}}}, "the lowest form, in RPBE": {"form": "The guest lies 1.41 Å from the nearest site, which is one of Co. Sites with no atom of their own within 0.7 Å: Co (1.4 Å from the guest), Co (1.4 Å from the guest). An atom of Co (2.1 Å from the guest) lies off the sites, or shares one. An atom of Co (2.1 Å from the guest) lies off the sites, or shares one.", "guest's nearest atoms' distances, Å": {"Co": [2.14, 2.14, 2.22, 2.22, 2.37, 2.37, 2.58, 2.58]}, "guest's Bader charge, e": -0.49, "guest's Bader volume, Å³": 14.3, "guest's moment, μB": 0.03, "change in the cell's moment, μB": -1.7, "quanta of the guest's vibrations, meV": [25, 26, 35], "relaxation volume, Å³": 27.8, "strain energy of the fixed cell, eV": 0.42, "atoms around the guest (x y z from it, Å)": "Co -0.59 1.34 -1.57; Co 1.45 0.16 1.57; Co 1.06 -1.50 -1.24; Co -1.83 0.16 1.24; Co -1.65 -1.30 -1.10; Co -0.30 -2.08 1.10; Co 2.18 0.91 -1.03; Co -0.31 2.34 1.03; Co -2.91 0.92 -1.01; Co 2.25 -2.06 1.01; Co -0.31 0.91 3.13; Co 0.95 0.19 -3.13; Co 0.96 3.15 -1.01; Co 2.25 2.40 1.01"}, "the highest saddle for travel within the (0 0 1) plane, in RPBE": {"on a hop in which": "an atom of Co moves 1.1 Å and the guest moves 0.88 Å", "form": "The guest lies 0.74 Å from the nearest site, which is one of Co. Site with no atom of its own within 0.7 Å: Co (0.7 Å from the guest). An atom of Co (2.1 Å from the guest) lies off the sites, or shares one.", "guest's nearest atoms' distances, Å": {"Co": [2.14, 2.18, 2.28, 2.28, 2.47, 2.47, 2.66, 2.66]}, "guest's Bader charge, e": -0.46, "guest's Bader volume, Å³": 14.7, "guest's moment, μB": 0.05, "change in the cell's moment, μB": -1.4, "quanta of the guest's vibrations across the path, meV": [20, 36], "relaxation volume, Å³": 28.4, "strain energy of the fixed cell, eV": 0.44, "atoms around the guest (x y z from it, Å)": "Co -0.68 -0.39 -1.99; Co 1.25 0.72 1.64; Co -1.60 0.64 1.50; Co -0.24 -1.70 1.50; Co 2.37 -0.14 -0.70; Co 1.06 2.12 -0.70; Co -1.54 2.05 -0.73; Co 1.00 -2.36 -0.73; Co -2.83 -0.14 -0.72; Co -1.54 -2.38 -0.72; Co -0.23 2.80 1.37; Co 2.31 -1.60 1.37; Co 1.15 0.66 -2.83; Co -2.76 -1.59 1.33; Co -0.23 -0.13 3.44"}, "the highest saddle for travel in all three dimensions, in RPBE": {"on a hop in which": "an atom of Co moves 1.03 Å", "form": "The guest is on a site of Co, 0.12 Å from its centre. Site with no atom of its own within 0.7 Å: Co (2.6 Å from the guest). An atom of Co (2.9 Å from the guest) lies off the sites, or shares one. An atom of Co (3.0 Å from the guest) lies off the sites, or shares one.", "guest's nearest atoms' distances, Å": {"Co": [2.5, 2.51, 2.53, 2.55, 2.58, 2.6, 2.61, 2.61, 2.65, 2.65, 2.88, 2.92, 2.99]}, "guest's Bader charge, e": -0.45, "guest's Bader volume, Å³": 16.2, "guest's moment, μB": 0.1, "change in the cell's moment, μB": -0.7, "quanta of the guest's vibrations, meV": [13, 13, 15], "relaxation volume, Å³": 30.9, "strain energy of the fixed cell, eV": 0.53, "atoms around the guest (x y z from it, Å)": "Co -2.50 0.02 -0.06; Co -1.21 0.78 2.05; Co 0.06 -1.48 2.05; Co -1.23 -2.23 -0.09; Co 1.40 -2.17 -0.08; Co 1.36 2.21 -0.07; Co -1.23 2.30 -0.08; Co 0.09 -1.41 -2.20; Co -1.31 0.77 -2.18; Co 1.37 0.79 2.13; Co 2.50 0.43 -1.36; Co 0.89 1.06 -2.57; Co 2.92 -0.16 0.62; Co -2.46 -1.43 1.96"}, "path": {"about": "These hops can be repeated without end, with any steps between forms that differ by under 0.35 Å, which are taken to have no barrier and aren't listed. Energies here are RPBE's with the quicker settings, which can be 0.1 eV or more off, over form A, which is the lowest. A form with no energy wasn't fully relaxed in DFT, and its shape may be a learned potential's.", "forms": {"A": {"energy, eV": 0.0, "form": "The guest lies 1.41 Å from the nearest site, which is one of Co. Sites with no atom of their own within 0.7 Å: Co (1.4 Å from the guest), Co (1.4 Å from the guest). An atom of Co (2.1 Å from the guest) lies off the sites, or shares one. An atom of Co (2.1 Å from the guest) lies off the sites, or shares one.", "guest's nearest atoms' distances, Å": {"Co": [2.14, 2.14, 2.22, 2.22, 2.37, 2.37, 2.58, 2.58]}}, "B": {"energy, eV": 0.01, "form": "The guest lies 0.79 Å from the nearest site, which is one of Co. Sites with no atom of their own within 0.7 Å: Co (0.8 Å from the guest), Co (3.3 Å from the guest). An atom of Co (2.2 Å from the guest) lies off the sites, or shares one. An atom of Co (4.2 Å from the guest) lies off the sites, or shares one.", "guest's nearest atoms' distances, Å": {"Co": [2.16, 2.22, 2.22, 2.32, 2.32, 2.5, 2.67, 2.67]}}}, "hops": [{"from": "A", "to": "B", "in which": "an atom of Co moves 0.76 Å and the guest moves 0.66 Å", "top, eV": 0.05}, {"from": "B", "to": "B", "in which": "an atom of Co moves 1.1 Å and the guest moves 0.88 Å", "top, eV": 0.11}, {"from": "B", "to": "A", "in which": "an atom of Co moves 0.76 Å and the guest moves 0.66 Å", "top, eV": 0.05}]}, "notes_on_the_results": {"doubts": ["The fixed cell holds 0.42 eV of strain with the lowest interstitial, and in a larger one its energy would probably be lower by half of that or more.", "The fixed cell holds 0.44 eV of strain with the highest saddle, and in a larger one its energy would probably be lower by half of that or more.", "The fixed cell holds 0.53 eV of strain with the highest saddle of a further direction, and in a larger one its energy would probably be lower by half of that or more.", "At a limiting saddle it's mostly the host's atoms that move, so its prefactor assumes a quantum of 20 meV for them.", "The barrier of a further direction rests on a hop that DFT checked only by single points, as no descent from a saddle confirmed it. Without that hop the quicker settings give 0.71 eV, in place of 0.54.", "With zero-point energies the barrier is under 2 kT at 400 °C, so the diffusivities are only rough."]}, "run_times": ["a perfect crystal, relaxed in r²SCAN in VASP, 2 runs (2 atoms): 189 to 415 s each on 32 vCPUs (AMD EPYC).", "a perfect crystal, relaxed in PBEsol in VASP, 2 runs (2 atoms): 140 to 154 s each on 32 vCPUs (AMD EPYC).", "a perfect crystal, relaxed in RPBE in VASP, 3 runs (2 atoms): 172 to 282 s each on 32 vCPUs (AMD EPYC).", "a reference gas, relaxed in r²SCAN in VASP, with its vibrations, 3 runs (2 atoms): 171 to 225 s each on 16 vCPUs (AMD EPYC).", "a reference gas, relaxed in PBEsol in VASP, with its vibrations, 3 runs (2 atoms): 78 to 195 s each on 16 vCPUs (AMD EPYC).", "a reference gas, relaxed in RPBE in VASP, with its vibrations, 3 runs (2 atoms): 80 to 177 s each on 16 vCPUs (AMD EPYC).", "single points in RPBE in VASP, with Bader charges by critic2, and RPBE's levels on the fine mesh, 10 runs (96 to 97 atoms): 5,140 to 14,081 s each on 32 vCPUs (AMD EPYC, Intel Xeon).", "a r²SCAN single point in VASP, on the coarse mesh, 10 runs (96 to 97 atoms): 3,938 to 13,235 s each on 16 vCPUs (AMD EPYC, Intel Xeon).", "a PBEsol single point in VASP, on the coarse mesh, 10 runs (96 to 97 atoms): 3,252 to 8,354 s each on 16 vCPUs (AMD EPYC, Intel Xeon).", "a search for forms and paths with the learned potential PET-OMat-S 1.0, which only proposes structures (97 atoms): 499 s on 8 vCPUs (Intel Xeon).", "a search for forms and paths with the learned potential PET-MAD-S 1.6, which only proposes structures (97 atoms): 615 s on 8 vCPUs (AMD EPYC).", "the choice of the next runs, with any further paths from the learned potential PET-OMat-S 1.0, 8 runs: 2 to 277 s each on 4 vCPUs (AMD EPYC, Intel Xeon).", "a RPBE single point in VASP, to screen a proposed structure, 61 runs (97 atoms): 1,995 to 8,201 s each on 16 vCPUs (AMD EPYC, Intel Xeon).", "a RPBE relaxation in VASP, with the guest's force constants, 8 runs (97 atoms): 4,973 to 12,258 s each on 32 vCPUs (AMD EPYC).", "a RPBE search for a saddle in VASP, with the guest's force constants and a descent to its ends, 10 runs (97 atoms): 3,956 to 26,200 s each on 32 vCPUs (AMD EPYC, Intel Xeon).", "a RPBE search for a saddle in VASP, from an elastic band, with the guest's force constants and a descent to its ends, 2 runs (97 atoms): 31,203 to 38,059 s each on 32 vCPUs (AMD EPYC, Intel Xeon).", "the choice of the next runs, with any further paths from the learned potential PET-OMat-S 1.0, 6 runs: 2 to 47 s each on 16 vCPUs (AMD EPYC 9755, Intel Xeon 6975P-C, Intel Xeon Platinum 8488C).", "a learned potential's force constants, which shape the optimiser's steps, 4 runs (97 atoms): 20 to 40 s each on 16 vCPUs (Intel Xeon 6975P-C, Intel Xeon Platinum 8488C)."]}